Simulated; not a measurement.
{"material": "Pnma MoO₃(100) on P6₃mc InN(10-10)", "family": "junctions of semiconductors and insulators", "design": {"substrate": "InN", "film": "MoO3", "fit": 1}, "method": "One abrupt interface between two stoichiometric slabs in vacuum, at 0 K, with the film strained to the substrate. Indices are on the axes of each space group's standard setting. Each crystal was relaxed beforehand in r²SCAN+rVV10 in VASP. The learned potential PET-MAD ranked its faces and endings, and with D3 chose the arrangement, and but for magnetic metals and some other magnets set the film's thinning and inner displacements and each slab's far face, which DFT holds as they are. r²SCAN+rVV10 in our DFT code (PAW, 480 eV, dipole correction) relaxed up to 6 Å on each side of the interface, and the same atoms of each slab alone, for up to three pairs of endings. The values are those of the pair with the highest work of separation less the cost of its two cuts, which is the potential's less what the bare slabs gain in DFT. Band edges are those of the unstrained bulk crystals in HSE06, plus any spin–orbit shift from r²SCAN in VASP, lined up by the atoms' potentials in each slab's middle, and followed to the interface along any field there.", "check_against_measurements": {"summary": "The valence offsets were compared with published measurements on 103 pairs, whatever face was measured, and the conduction offsets on 40, many of them derived from measured gaps. They were 0.91 and 0.93 eV off (root mean square). Half of the valence offsets were within 0.38 eV, but 19 missed by over 1 eV, and the worst by 3.9 eV. Sorted afterwards, those with a face that is said to be made neutral by a partly filled plane, or with a warning of a field, did no better than predicting no change, and those with a gap of over 6 eV were about 1.2 eV off. The work and the dipole are unchecked. About a fifth of the library was added after this comparison: most of its magnets, ordered alloys and semimetals, every crystal of over 24 atoms, and those with Pr, Nd or a noble gas.", "properties": {"valence offset": {"bar": "missed, with a mean error in a change of 0.92 eV, against a bar of 0.35 and 1.76 for predicting no change", "least_change_taken_as_resolved": "0.95 eV"}, "conduction offset": {"bar": "missed, with a mean error in a change of 0.70 eV, against a bar of 0.35 and 1.42 for predicting no change", "least_change_taken_as_resolved": "0.95 eV"}}}, "warnings": ["Nothing tests how far the two crystals would react in time, or whether this interface could be grown. Other faces, endings or oxygen contents can give very different values."], "caution": "Some of these results are doubtful; see the notes after them.", "substrate": {"formula": "InN", "space_group": "P6_3mc", "lattice_lengths_A": [3.54, 3.54, 5.723], "face": "(10-10)", "cells_in_the_ending": 1, "outer_planes_before_relaxing": "InN, InN at 1.0 Å", "on_the_relaxed_bare_face": "each element's outermost atom lies at a depth of 0.0 Å for N and 0.3 Å for In", "hse06_gap_eV": 0.68, "r2scan_rvv10_gap_without_spin_orbit_coupling_eV": 0.04, "spin_orbit_coupling_included": true, "bare_ionisation_energy_eV": 5.9, "bare_electron_affinity_eV": 5.21}, "film": {"formula": "MoO3", "space_group": "Pnma", "lattice_lengths_A": [13.616, 3.687, 3.901], "face": "(100)", "cells_in_the_ending": 1, "outer_planes_before_relaxing": "O, MoO at 1.8 Å, O at 2.2 Å", "on_the_relaxed_bare_face": "each element's outermost atom lies at a depth of 0.0 Å for O and 1.7 Å for Mo", "note": "The lattice lengths are the unstrained crystal's, and the bare levels the strained film's.", "hse06_gap_eV": 3.2, "r2scan_rvv10_gap_without_spin_orbit_coupling_eV": 2.25, "spin_orbit_coupling_included": true, "bare_ionisation_energy_eV": 9.57, "bare_electron_affinity_eV": 6.37}, "fit": "3 cells of MoO₃(100) on 2 of InN(10-10), with [010] along [1-210], in 40.5 Å² and 136 atoms; the film is strained by −2.2% and −4.0% in the plane and +4.6% along its normal", "values": {"valence_offset_eV": -2.25, "conduction_offset_eV": 0.27, "work_of_separation_J_per_m2": 0.54, "shortest_distance_across_A": 2.25, "interface_dipole_eV": 1.42, "alignment": "straddling (type I), with the lower conduction edge in InN and the higher valence edge in InN"}, "standard_errors": {}, "definitions": {"valence_offset_eV": "The film's valence edge less the substrate's.", "conduction_offset_eV": "The film's conduction edge less the substrate's.", "work_of_separation_J_per_m2": "The energy to part the interface into two relaxed slabs, with the film still strained.", "shortest_distance_across_A": "The shortest distance between an atom of the substrate and one of the film.", "interface_dipole_eV": "How far joining raises the film's levels against the substrate's, from where a common vacuum level puts them."}, "search": ["the learned potential PET-MAD, with D3's dispersion, relaxed 32 placings, and has a work of separation of 0.62 J/m² for this one", "InN ends, before relaxing and in one cell of its face, in InN, InN at 1.0 Å", "MoO₃ ends, before relaxing and in one cell of its face, in O, MoO at 1.8 Å, O at 2.2 Å"], "other_endings": [], "bonding": "shortest distance across 2.25 Å (O–In, the film's atom first); contacts within 1.17 times their covalent radii and 0.7 Å of both atoms' shortest: O–In 4.9 per nm² at 2.25–2.28 Å", "structure": {"cell_A": [[3.54, 0.0, 0.0], [0.0, 11.446, 0.0], [0.0, 0.0, 60.48]], "symbols": "In N In N In N In N In N In N In N In N In N In N In N In N In N In N In N In N In N In N In N In N In N In N In N In N In N In N In N In N In N In N In N In N O Mo O O O O Mo O O Mo O O O O Mo O O Mo O O O O Mo O O Mo O O O O Mo O O Mo O O O O Mo O O Mo O O O O Mo O O Mo O O O O Mo O O Mo O O O O Mo O O Mo O O O O Mo O", "substrate_atoms": 64, "positions_from_the_learned_potential_A": [[1.77, 11.27, 7.82], [1.77, 3.54, 7.53], [3.54, 2.88, 8.46], [3.54, 0.72, 8.55], [3.54, 11.44, 10.65], [3.54, 3.56, 10.58], [1.77, 2.89, 11.6], [1.77, 0.71, 11.61], [1.77, 0.01, 13.65], [1.77, 3.57, 13.65], [0.0, 2.87, 14.68], [0.0, 0.7, 14.68], [3.54, 0.01, 16.72], [3.54, 3.57, 16.72], [1.77, 2.87, 17.74], [1.77, 0.7, 17.74], [1.77, 0.01, 19.79], [1.77, 3.57, 19.79], [0.0, 2.87, 20.81], [0.0, 0.7, 20.81], [3.54, 0.01, 22.85], [3.54, 3.57, 22.85], [1.77, 2.87, 23.87], [1.77, 0.7, 23.87], [1.77, 0.02, 25.93], [1.78, 3.57, 25.91], [0.01, 2.85, 26.91], [0.0, 0.69, 26.91], [3.53, 0.07, 29.03], [0.02, 3.63, 28.94], [1.79, 2.91, 29.85], [1.76, 0.86, 29.78], [1.77, 5.55, 7.82], [1.77, 9.26, 7.53], [3.54, 8.6, 8.46], [3.54, 6.45, 8.55], [3.54, 5.71, 10.65], [3.54, 9.28, 10.58], [1.77, 8.61, 11.6], [1.77, 6.44, 11.61], [1.77, 5.73, 13.65], [1.77, 9.29, 13.65], [0.0, 8.6, 14.68], [0.0, 6.43, 14.68], [3.54, 5.73, 16.72], [3.54, 9.29, 16.72], [1.77, 8.6, 17.74], [1.77, 6.43, 17.74], [1.77, 5.73, 19.79], [1.77, 9.29, 19.79], [0.0, 8.6, 20.81], [0.0, 6.43, 20.81], [3.54, 5.73, 22.85], [3.54, 9.29, 22.85], [1.77, 8.6, 23.87], [1.77, 6.43, 23.87], [1.77, 5.74, 25.92], [1.78, 9.3, 25.92], [0.01, 8.61, 26.95], [0.0, 6.46, 26.88], [3.54, 5.77, 28.96], [0.02, 9.35, 29.04], [1.79, 8.49, 29.87], [1.76, 6.43, 29.81], [0.34, 7.51, 52.95], [0.34, 7.39, 51.29], [0.34, 5.66, 51.01], [2.11, 7.67, 50.66], [0.34, 3.79, 48.69], [2.11, 5.8, 48.34], [2.11, 4.07, 48.07], [2.12, 3.96, 46.4], [0.34, 5.87, 45.72], [0.34, 5.99, 44.05], [0.34, 3.9, 43.78], [2.11, 5.7, 43.43], [0.33, 5.77, 41.57], [2.11, 7.57, 41.22], [2.1, 5.48, 40.95], [2.1, 5.59, 39.28], [0.33, 7.5, 38.6], [0.33, 7.39, 36.95], [0.32, 5.64, 36.66], [2.09, 7.6, 36.24], [0.3, 3.78, 34.19], [2.09, 5.79, 33.74], [2.05, 4.05, 33.59], [2.02, 3.88, 31.87], [0.34, 3.7, 52.95], [0.34, 3.58, 51.29], [0.34, 1.84, 51.01], [2.11, 3.85, 50.66], [0.34, 11.42, 48.69], [2.11, 1.99, 48.34], [2.11, 0.26, 48.07], [2.12, 0.15, 46.4], [0.34, 2.06, 45.72], [0.34, 2.18, 44.05], [0.34, 0.09, 43.78], [2.11, 1.89, 43.43], [0.33, 1.96, 41.57], [2.11, 3.76, 41.22], [2.1, 1.67, 40.95], [2.1, 1.78, 39.28], [0.33, 3.68, 38.6], [0.32, 3.58, 36.93], [0.32, 1.85, 36.65], [2.09, 3.82, 36.2], [0.33, 11.45, 34.36], [2.09, 1.95, 33.67], [2.11, 0.19, 33.73], [2.13, 11.13, 32.13], [0.34, 11.33, 52.95], [0.34, 11.21, 51.29], [0.34, 9.47, 51.01], [2.11, 0.04, 50.66], [0.34, 7.61, 48.69], [2.11, 9.62, 48.34], [2.11, 7.89, 48.07], [2.12, 7.78, 46.4], [0.34, 9.69, 45.72], [0.34, 9.81, 44.05], [0.34, 7.72, 43.78], [2.11, 9.52, 43.43], [0.33, 9.59, 41.57], [2.11, 11.39, 41.22], [2.1, 9.3, 40.95], [2.1, 9.41, 39.28], [0.33, 11.32, 38.6], [0.33, 11.2, 36.95], [0.33, 9.45, 36.66], [2.1, 0.05, 36.32], [0.32, 7.53, 34.29], [2.1, 9.59, 34.33], [2.09, 7.93, 33.81], [2.09, 8.19, 32.11]], "relaxed_positions_A": [[1.77, 11.27, 7.82], [1.77, 3.54, 7.53], [3.54, 2.88, 8.46], [3.54, 0.72, 8.55], [3.54, 11.44, 10.65], [3.54, 3.56, 10.58], [1.77, 2.89, 11.6], [1.77, 0.71, 11.61], [1.77, 0.01, 13.65], [1.77, 3.57, 13.65], [0.0, 2.87, 14.68], [0.0, 0.7, 14.68], [3.54, 0.01, 16.72], [3.54, 3.57, 16.72], [1.77, 2.87, 17.74], [1.77, 0.7, 17.74], [1.77, 0.01, 19.79], [1.77, 3.57, 19.79], [0.0, 2.87, 20.81], [0.0, 0.7, 20.81], [3.54, 0.01, 22.85], [3.54, 3.57, 22.85], [1.77, 2.87, 23.87], [1.77, 0.7, 23.87], [1.76, 0.01, 25.92], [1.77, 3.57, 25.91], [-0.0, 2.85, 26.91], [-0.01, 0.69, 26.92], [3.5, 0.06, 29.04], [-0.01, 3.61, 28.94], [1.76, 2.9, 29.86], [1.72, 0.84, 29.81], [1.77, 5.55, 7.82], [1.77, 9.26, 7.53], [3.54, 8.6, 8.46], [3.54, 6.45, 8.55], [3.54, 5.71, 10.65], [3.54, 9.28, 10.58], [1.77, 8.61, 11.6], [1.77, 6.44, 11.61], [1.77, 5.73, 13.65], [1.77, 9.29, 13.65], [0.0, 8.6, 14.68], [0.0, 6.43, 14.68], [3.54, 5.73, 16.72], [3.54, 9.29, 16.72], [1.77, 8.6, 17.74], [1.77, 6.43, 17.74], [1.77, 5.73, 19.79], [1.77, 9.29, 19.79], [0.0, 8.6, 20.81], [0.0, 6.43, 20.81], [3.54, 5.73, 22.85], [3.54, 9.29, 22.85], [1.77, 8.6, 23.87], [1.77, 6.43, 23.87], [1.76, 5.74, 25.92], [1.77, 9.29, 25.93], [-0.0, 8.61, 26.95], [-0.01, 6.45, 26.88], [3.5, 5.75, 28.96], [-0.0, 9.34, 29.04], [1.77, 8.48, 29.87], [1.73, 6.42, 29.8], [0.36, 7.52, 52.87], [0.36, 7.4, 51.21], [0.37, 5.66, 50.94], [2.13, 7.68, 50.59], [0.36, 3.8, 48.62], [2.13, 5.81, 48.27], [2.14, 4.08, 47.99], [2.14, 3.97, 46.32], [0.37, 5.88, 45.64], [0.37, 6.0, 43.97], [0.36, 3.91, 43.71], [2.14, 5.71, 43.36], [0.35, 5.78, 41.49], [2.13, 7.58, 41.15], [2.13, 5.49, 40.88], [2.13, 5.6, 39.21], [0.35, 7.51, 38.53], [0.36, 7.38, 36.87], [0.36, 5.64, 36.6], [2.13, 7.62, 36.23], [0.34, 3.83, 34.26], [2.12, 5.77, 33.72], [2.1, 3.95, 33.61], [2.05, 3.81, 31.89], [0.36, 3.7, 52.87], [0.36, 3.58, 51.21], [0.37, 1.85, 50.94], [2.13, 3.86, 50.59], [0.36, 11.43, 48.62], [2.13, 1.99, 48.27], [2.14, 0.26, 47.99], [2.14, 0.15, 46.32], [0.37, 2.06, 45.64], [0.37, 2.18, 43.97], [0.36, 0.09, 43.71], [2.14, 1.89, 43.36], [0.35, 1.96, 41.49], [2.13, 3.76, 41.15], [2.13, 1.67, 40.88], [2.13, 1.78, 39.21], [0.35, 3.69, 38.53], [0.35, 3.57, 36.86], [0.36, 1.84, 36.6], [2.12, 3.83, 36.19], [0.38, 11.48, 34.46], [2.13, 1.94, 33.79], [2.15, 0.11, 33.81], [2.22, 11.17, 32.17], [0.36, 11.33, 52.87], [0.36, 11.22, 51.21], [0.37, 9.48, 50.94], [2.13, 0.04, 50.59], [0.36, 7.61, 48.62], [2.13, 9.62, 48.27], [2.14, 7.89, 47.99], [2.14, 7.79, 46.32], [0.37, 9.69, 45.64], [0.37, 9.81, 43.97], [0.36, 7.72, 43.71], [2.14, 9.52, 43.36], [0.35, 9.59, 41.49], [2.13, 11.39, 41.15], [2.13, 9.3, 40.88], [2.13, 9.41, 39.21], [0.35, 11.32, 38.53], [0.36, 11.19, 36.87], [0.36, 9.45, 36.6], [2.14, 0.05, 36.27], [0.36, 7.56, 34.38], [2.13, 9.56, 34.26], [2.13, 7.83, 33.79], [2.14, 8.1, 32.1]], "largest_force_eV_per_A": 0.12}, "notes_on_the_results": {"warnings": ["r²SCAN all but closes InN's gap, so its edges are less sure.", "The joined cell has next to no gap in r²SCAN, so the offsets depend on how the states there are filled."]}, "run_times": ["structure search with the learned potential PET-MAD and D3 (136 atoms): 284 s on 16 vCPUs (Intel Xeon).", "r²SCAN+rVV10 potentials and edges of a bulk crystal in our DFT code, 2 runs (4 to 16 atoms): 4 to 6 s each on 16 vCPUs (AMD EPYC).", "HSE06 band edges of a bulk crystal in our DFT code, 2 runs (4 to 16 atoms): 6 to 13 s each on 16 vCPUs (AMD EPYC, Intel Xeon).", "r²SCAN+rVV10 relaxation of a slab in our DFT code, 3 runs (64 to 136 atoms): 69 to 1,785 s each on 16 vCPUs (AMD EPYC, Intel Xeon).", "r²SCAN+rVV10 single point of a slab in our DFT code, 3 runs (64 to 136 atoms): 28 to 144 s each on 16 vCPUs (AMD EPYC)."]}